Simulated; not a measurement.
{"material": "amorphous As₃₉Ge₁₇Te₃₉.₂Se₄.₈", "family": "chalcogenide glasses", "design": {"Ge": 17, "As": 39, "Sb": 0, "Si": 0, "Ga": 0, "chalcogens": {"Te": 89, "Se": 11}}, "nominal_atomic_percent": {"As": 39, "Ge": 17, "Te": 39.16, "Se": 4.84}, "method": "One small cell of this glass, which a learned potential quenched from the melt. r²SCAN-D3 in the DFT code relaxed the atoms without spin, in a cell whose volume the potential had set, and HSE06 was run on the result. A gap lies between a cell's highest filled and lowest empty levels at Γ. The gap without tail states leaves about four orbitals per hundred atoms out of each band. The formation energy is from the elements' crystals, with no correction. The quench is many orders of magnitude faster than any real melt's, and the glass has no hydrogen or pores, so a deposited film may be denser or lighter. This composition may crystallise or unmix when it is really melted. In tests r²SCAN-D3 lowered the potential's resting cells by 20 to 75 meV/atom, so the potential's structures are approximate.", "check_against_measurements": "None of these values has been checked against measurements.", "atoms_in_the_cell": {"As": 32, "Ge": 14, "Se": 4, "Te": 32}, "shows_crystalline_order": false, "formation_energy_ev_per_atom": 0.077, "r2scan_gap_ev": 0.83, "r2scan_gap_without_tail_states_ev": 1.192, "hse06_gap_ev": 1.166, "hse06_gap_without_tail_states_ev": 1.555, "relaxation": {"converged": true, "steps": 19, "energy_change_ev": -2.975, "largest_force_left_ev_per_angstrom": 0.035}, "structure_from_the_learned_potential": {"cubic_cell_side_angstrom": 13.718, "positions_angstrom": {"As": [[0.686, 10.932, 8.77], [12.11, 9.924, 9.011], [8.804, 7.824, 2.308], [7.743, 2.063, 12.807], [10.728, 13.707, 0.487], [1.198, 10.783, 11.3], [2.444, 12.953, 11.698], [13.389, 7.837, 3.262], [10.025, 5.844, 3.195], [5.069, 2.727, 10.413], [9.928, 13.235, 4.183], [9.275, 12.771, 10.739], [7.874, 13.048, 12.783], [3.155, 8.044, 7.119], [8.301, 10.565, 13.403], [1.86, 1.834, 8.785], [9.549, 10.31, 11.277], [0.291, 6.962, 9.491], [10.138, 4.308, 7.272], [6.206, 10.183, 12.108], [11.65, 5.82, 1.299], [4.673, 12.292, 0.976], [7.245, 12.237, 9.39], [13.271, 4.6, 9.124], [11.349, 7.388, 4.658], [5.24, 5.799, 13.654], [3.222, 4.931, 1.098], [10.501, 7.849, 0.403], [5.876, 12.545, 11.43], [10.867, 4.311, 9.667], [7.47, 9.839, 9.989], [12.716, 7.927, 7.62]], "Ge": [[3.951, 8.143, 4.768], [3.795, 6.007, 3.332], [3.123, 8.747, 13.621], [6.867, 6.852, 7.621], [0.987, 9.168, 6.92], [12.009, 2.077, 0.914], [6.216, 11.665, 6.333], [13.113, 12.921, 7.917], [6.61, 4.805, 10.139], [3.269, 10.477, 4.047], [0.276, 0.38, 12.052], [6.192, 0.203, 3.698], [11.582, 1.136, 5.087], [10.207, 6.609, 10.199]], "Se": [[5.435, 6.927, 9.553], [5.338, 2.223, 12.741], [0.515, 1.997, 0.064], [3.039, 13.532, 9.422]], "Te": [[11.818, 12.533, 2.529], [5.365, 8.144, 1.173], [1.809, 4.874, 4.651], [6.956, 4.26, 7.451], [8.284, 2.088, 10.277], [12.321, 7.685, 11.377], [1.528, 6.665, 0.187], [6.076, 11.294, 3.135], [12.582, 9.279, 1.192], [2.321, 11.018, 1.086], [4.088, 0.775, 2.299], [13.04, 1.228, 9.714], [3.27, 9.162, 10.992], [10.884, 11.666, 7.408], [6.048, 0.651, 6.231], [12.729, 4.533, 6.539], [8.295, 6.275, 11.906], [0.408, 10.107, 4.55], [12.297, 12.236, 12.657], [12.183, 3.022, 3.378], [2.578, 3.551, 10.643], [9.876, 9.442, 4.034], [0.262, 0.278, 5.742], [7.076, 4.615, 1.45], [5.937, 4.564, 3.944], [8.458, 1.231, 2.793], [10.677, 3.966, 13.418], [10.064, 1.674, 7.174], [3.556, 11.523, 6.502], [9.332, 7.763, 8.012], [6.49, 8.277, 5.406], [2.719, 5.461, 7.181]]}}, "structure_relaxed_by_dft": {"cubic_cell_side_angstrom": 13.718, "positions_angstrom": {"As": [[0.696, 11.095, 8.482], [12.189, 10.072, 9.067], [8.976, 8.077, 2.348], [7.642, 1.753, 13.044], [10.454, 0.165, 0.45], [1.196, 10.803, 10.944], [2.339, 12.938, 11.59], [13.688, 7.808, 3.305], [9.954, 6.042, 3.391], [5.094, 2.797, 10.479], [9.722, 13.225, 4.3], [9.308, 12.589, 9.94], [7.905, 13.117, 12.116], [3.146, 7.775, 6.955], [8.241, 10.862, 13.206], [1.43, 2.416, 9.35], [9.31, 10.209, 11.096], [0.154, 7.051, 9.567], [10.392, 4.354, 6.854], [5.959, 10.539, 12.179], [11.647, 5.797, 1.573], [4.976, 12.244, 1.062], [7.079, 11.813, 9.07], [13.29, 4.75, 8.903], [11.612, 7.454, 4.714], [5.422, 5.628, 13.654], [3.392, 4.95, 1.153], [10.713, 7.879, 0.546], [5.756, 12.76, 10.988], [10.845, 4.361, 9.274], [7.113, 9.553, 10.114], [12.594, 8.038, 7.708]], "Ge": [[3.898, 8.136, 4.605], [3.849, 5.862, 3.399], [3.281, 8.761, 13.404], [6.771, 6.779, 7.479], [0.987, 9.047, 6.931], [12.013, 1.993, 1.062], [6.363, 11.652, 6.536], [12.894, 13.275, 8.11], [6.486, 4.822, 10.025], [3.326, 10.691, 4.247], [0.243, 0.285, 12.391], [6.236, 0.264, 3.867], [11.591, 0.932, 5.013], [10.05, 6.557, 9.923]], "Se": [[5.158, 6.732, 9.284], [5.26, 2.286, 12.807], [0.594, 1.365, 0.752], [2.513, 0.243, 9.429]], "Te": [[10.942, 12.063, 2.298], [5.58, 8.129, 0.712], [2.051, 4.334, 4.484], [7.2, 4.196, 7.543], [8.443, 2.131, 10.639], [12.056, 7.43, 11.37], [1.736, 6.66, 0.107], [6.317, 11.373, 3.287], [12.844, 9.238, 1.234], [2.641, 10.897, 1.151], [4.244, 0.772, 2.267], [12.971, 1.97, 10.723], [3.368, 9.371, 10.756], [10.691, 11.551, 7.465], [5.96, 0.589, 6.397], [13.007, 4.82, 6.337], [8.178, 6.084, 11.673], [0.397, 10.147, 4.575], [11.94, 12.332, 12.605], [12.099, 2.978, 3.487], [2.783, 3.953, 11.013], [10.095, 9.55, 4.242], [0.184, 13.68, 5.657], [7.347, 4.808, 1.535], [5.939, 4.333, 3.89], [8.459, 1.437, 3.076], [10.835, 4.018, 13.566], [10.432, 1.728, 7.212], [3.778, 10.994, 6.998], [9.063, 8.015, 7.954], [6.473, 8.097, 5.242], [2.901, 5.105, 6.995]]}}, "run_times": ["a learned potential's quench at 0.5 K/ps in LAMMPS, 4 melts to a run, 4 runs (399 to 401 atoms): 7,154 to 7,305 s each on 4 vCPUs (AMD EPYC).", "a learned potential's quench of 6 small cells in LAMMPS (82 atoms): 255 s on 4 vCPUs (AMD EPYC).", "r²SCAN-D3 relaxation, 6 runs (82 atoms): 124 to 353 s each on 16 vCPUs (AMD EPYC, Intel Xeon).", "r²SCAN-D3 single point, 6 runs (82 atoms): 15 to 26 s each on 16 vCPUs (AMD EPYC, Intel Xeon).", "HSE06 single point, 6 runs (82 atoms): 31 to 50 s each on 16 vCPUs (AMD EPYC, Intel Xeon)."]}